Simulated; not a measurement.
{"material": "amorphous Si₇₁Al₂₉ oxide", "family": "silicate, aluminate and oxynitride glasses", "design": {"Al": 29, "Mg": 0, "Sr": 0, "La": 0, "Y": 0, "Sc": 0, "Ta": 0, "Ti": 0, "nitrogen": 0}, "nominal_atomic_percent": {"Si": 24.87, "Al": 10.16, "O": 64.97}, "method": "One small cell of this glass, which a learned potential quenched from the melt. r²SCAN in the DFT code relaxed the atoms without spin, in a cell whose volume the potential had set, and HSE06 was run on the result. A gap lies between a cell's highest filled and lowest empty levels at Γ, so tail and defect states count. The formation energy is from the elements' crystals and O₂ and N₂ molecules, with no correction. The quench is many orders of magnitude faster than any real melt's, and the glass has no hydrogen or pores, so a deposited film may be denser or lighter. This composition may crystallise or unmix when it is really melted.", "check_against_measurements": "None of these values has been checked against measurements.", "atoms_in_the_cell": {"Al": 8, "O": 52, "Si": 20}, "shows_crystalline_order": false, "formation_energy_ev_per_atom": -2.952, "r2scan_gap_ev": 4.741, "hse06_gap_ev": 5.857, "relaxation": {"converged": true, "steps": 6, "energy_change_ev": -0.068, "largest_force_left_ev_per_angstrom": 0.04}, "structure_from_the_learned_potential": {"cubic_cell_side_angstrom": 10.487, "positions_angstrom": {"Al": [[2.024, 2.297, 9.241], [8.877, 0.558, 7.248], [1.408, 9.972, 7.251], [6.663, 8.678, 8.069], [5.538, 5.428, 0.111], [6.285, 0.64, 9.027], [10.384, 6.403, 5.827], [1.817, 4.15, 7.09]], "O": [[9.046, 0.615, 0.917], [5.505, 9.094, 1.765], [8.897, 0.145, 5.543], [5.081, 7.059, 0.159], [2.88, 0.274, 6.964], [5.088, 6.789, 5.264], [7.564, 10.214, 2.907], [2.534, 5.064, 1.462], [0.96, 9.794, 5.359], [6.911, 5.234, 4.199], [1.976, 0.555, 9.41], [5.922, 9.381, 9.623], [9.269, 2.694, 9.839], [0.097, 7.033, 7.441], [2.335, 5.743, 7.592], [8.436, 3.038, 1.714], [8.776, 5.549, 2.507], [6.891, 1.621, 10.313], [8.813, 2.305, 7.337], [2.235, 3.667, 5.141], [5.1, 1.332, 7.984], [3.487, 3.006, 2.929], [1.147, 7.139, 4.875], [2.718, 2.798, 0.257], [10.135, 0.552, 3.275], [1.302, 6.349, 9.861], [6.528, 5.126, 6.813], [7.237, 7.578, 3.049], [0.031, 4.523, 0.88], [7.512, 7.188, 8.18], [0.776, 6.842, 1.839], [0.244, 4.586, 5.959], [8.88, 4.812, 8.144], [4.703, 4.306, 5.018], [3.268, 8.644, 5.211], [3.536, 9.194, 0.063], [2.958, 2.8, 7.703], [0.426, 1.924, 5.293], [10.399, 0.008, 7.8], [5.323, 8.715, 6.986], [9.634, 8.803, 2.16], [1.723, 8.955, 3.006], [5.655, 9.221, 4.395], [4.125, 1.885, 5.423], [10.468, 3.723, 3.382], [6.646, 5.018, 9.421], [8.921, 6.684, 4.967], [7.488, 10.273, 7.999], [1.921, 8.545, 8.472], [4.896, 4.178, 1.031], [1.006, 9.101, 0.443], [0.701, 3.344, 8.358]], "Si": [[1.181, 5.667, 0.839], [0.6, 3.45, 4.818], [1.408, 6.866, 8.33], [4.839, 8.364, 5.511], [9.051, 10.305, 2.304], [5.019, 8.645, 0.31], [7.413, 5.574, 8.126], [5.831, 5.377, 5.379], [2.128, 9.528, 9.885], [0.687, 8.429, 1.86], [8.324, 1.995, 0.437], [9.514, 4.186, 2.116], [3.414, 3.687, 1.405], [3.849, 1.522, 7.013], [10.286, 0.47, 4.865], [9.484, 3.305, 8.376], [1.814, 8.538, 4.568], [8.015, 6.319, 3.706], [6.492, 9.007, 3.049], [3.714, 3.166, 4.525]]}}, "structure_relaxed_by_dft": {"cubic_cell_side_angstrom": 10.487, "positions_angstrom": {"Al": [[2.018, 2.276, 9.25], [8.897, 0.557, 7.241], [1.418, 9.982, 7.259], [6.682, 8.681, 8.057], [5.584, 5.397, 0.109], [6.298, 0.651, 9.017], [10.363, 6.403, 5.827], [1.815, 4.151, 7.104]], "O": [[9.034, 0.618, 0.919], [5.531, 9.101, 1.75], [8.915, 0.126, 5.55], [5.173, 7.033, 0.155], [2.899, 0.264, 6.942], [5.172, 6.825, 5.273], [7.576, 10.201, 2.917], [2.543, 5.104, 1.428], [0.962, 9.783, 5.372], [6.895, 5.192, 4.18], [2.031, 0.528, 9.412], [5.928, 9.385, 9.608], [9.286, 2.686, 9.84], [0.074, 7.055, 7.435], [2.325, 5.747, 7.608], [8.428, 3.043, 1.71], [8.732, 5.562, 2.471], [6.893, 1.643, 10.3], [8.815, 2.302, 7.332], [2.211, 3.688, 5.147], [5.116, 1.337, 7.961], [3.458, 3.049, 2.927], [1.13, 7.143, 4.882], [2.7, 2.815, 0.259], [10.14, 0.556, 3.274], [1.25, 6.352, 9.857], [6.533, 5.089, 6.802], [7.205, 7.569, 3.08], [0.031, 4.529, 0.908], [7.473, 7.158, 8.165], [0.759, 6.848, 1.856], [0.232, 4.578, 5.99], [8.877, 4.806, 8.14], [4.648, 4.362, 5.018], [3.27, 8.608, 5.235], [3.546, 9.1, 0.062], [2.95, 2.786, 7.706], [0.419, 1.926, 5.288], [10.425, 0.045, 7.81], [5.341, 8.767, 6.975], [9.642, 8.811, 2.168], [1.738, 8.947, 3.015], [5.629, 9.256, 4.382], [4.115, 1.92, 5.416], [10.423, 3.76, 3.409], [6.666, 4.944, 9.414], [8.906, 6.645, 4.957], [7.512, 10.277, 8.008], [1.912, 8.538, 8.473], [4.896, 4.169, 1.028], [1.016, 9.107, 0.453], [0.7, 3.344, 8.37]], "Si": [[1.163, 5.684, 0.841], [0.576, 3.46, 4.83], [1.381, 6.864, 8.325], [4.857, 8.384, 5.512], [9.056, 10.309, 2.309], [5.064, 8.621, 0.296], [7.404, 5.545, 8.113], [5.838, 5.374, 5.377], [2.153, 9.501, 9.896], [0.693, 8.436, 1.877], [8.324, 2.001, 0.436], [9.489, 4.196, 2.116], [3.4, 3.715, 1.397], [3.857, 1.524, 6.997], [10.291, 0.466, 4.87], [9.479, 3.305, 8.368], [1.816, 8.532, 4.578], [7.982, 6.295, 3.706], [6.489, 9.013, 3.053], [3.692, 3.2, 4.526]]}}, "run_times": ["a learned potential's quench at 7 K/ps in LAMMPS, 4 melts to a run, 4 runs (397 to 402 atoms): 3,166 to 5,035 s each on 4 vCPUs (AMD EPYC).", "a learned potential's quench of 6 small cells in LAMMPS (80 atoms): 166 s on 4 vCPUs (AMD EPYC).", "r²SCAN relaxation, 6 runs (80 atoms): 18 to 46 s each on 16 vCPUs (AMD EPYC).", "r²SCAN single point, 6 runs (80 atoms): 5 to 23 s each on 16 vCPUs (AMD EPYC, Intel Xeon).", "HSE06 single point, 6 runs (80 atoms): 12 to 44 s each on 16 vCPUs (AMD EPYC, Intel Xeon)."]}